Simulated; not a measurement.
{"formula": "La2Si2O7", "space_group": "P1", "property": "surface energy and band edges", "of": {"face": "(0 1 0)", "terminations": ["O, with O at 0.18 Å and Si at 0.33 Å beneath it as cut", "2 O, with O at 0.10 Å beneath it as cut"]}, "method": {"name": "r²SCAN on a slab", "program": "dft"}, "notes": ["The cut breaks 10.6 La–O (2.48 to 2.59 Å) and 2.1 Si–O (1.70 Å) bonds per nm², for the two new faces together.", "The slab's two sides differ, so its energy and stress are their means, and any pair of numbers is in the order of the terminations.", "The slab is bare and stoichiometric. A learned potential (PET-OMat) chose its cut.", "The remaining notes are on the crystal's structure and ground state.", "The gap in r²SCAN is typically 20 to 30% too narrow, by our tests."], "caution": "Some of these results are doubtful; see the notes after them.", "structure": {"cell": {"a": 6.768, "b": 6.952, "c": 6.988, "alpha": 63.68, "beta": 88.03, "gamma": 88.82}, "sites": [["La", "1a", 0, 0, 0], ["La", "1a", 0.0624, 0.5271, 0.481], ["La", "1a", 0.3081, 0.003, 0.4921], ["La", "1a", 0.5745, 0.4412, 0.8538], ["Si", "1a", 0.1111, 0.4818, 0.9661], ["Si", "1a", 0.4614, 0.8725, 0.0539], ["Si", "1a", 0.5766, 0.4371, 0.3561], ["Si", "1a", 0.8082, 0.0183, 0.497], ["O", "1a", 0.0267, 0.6077, 0.0987], ["O", "1a", 0.2397, 0.6227, 0.7421], ["O", "1a", 0.2565, 0.2794, 0.0967], ["O", "1a", 0.3138, 0.9631, 0.857], ["O", "1a", 0.3205, 0.8202, 0.2652], ["O", "1a", 0.3667, 0.3552, 0.4779], ["O", "1a", 0.5556, 0.6257, 0.107], ["O", "1a", 0.6385, 0.0407, 0.01], ["O", "1a", 0.6437, 0.8488, 0.6441], ["O", "1a", 0.6755, 0.2317, 0.3233], ["O", "1a", 0.7085, 0.5079, 0.4982], ["O", "1a", 0.9316, 0.3906, 0.874], ["O", "1a", 0.9541, 0.9165, 0.3747], ["O", "1a", 0.9636, 0.1155, 0.6073]], "relaxed_in": "r²SCAN", "starting_structure": "a guess, made by putting other elements into another crystal's structure, and relaxing or resizing it with learned potentials", "slab": {"atoms": 66, "thickness_A": 18.7, "surface_cell": {"a": 6.77, "b": 6.99, "gamma": 92.0}}}, "values": {"mean_surface_energy_J_per_m2": null, "ionisation_energy_eV": null, "electron_affinity_eV": null}, "ground_state": {"method": "r²SCAN", "program": "dft", "energy_above_hull_meV_per_atom": 18, "magnetic_order": "none"}, "notes_on_the_results": {"notes": ["As cut, the slab has an electric field inside, from a polar cut or from charge that passes between its sides, and it wasn't relaxed. Another termination of this face needn't have one. Such a field tilts a slab's levels, and makes its energy depend on its thickness. So its figures are unreliable, and none is given as a value.", "The remaining notes are on the crystal's structure and ground state.", "The crystal lies 18 meV per atom above another structure of this formula, in space group P4_1."], "on_the_method": {"known_error": "None applies, since it gives no value."}}, "run_times": {"this_property": ["The learned potential PET-OMat, first guess at the structure, which DFT may not use (22 atoms): 14 s on 4 vCPUs (Intel Xeon).", "The learned potential PET-OMat, screening and relaxations of candidate slabs, 6 runs (at most 128 atoms): from 2.4 min (1 face) to 8.4 min (13 faces) on 16 vCPUs (AMD EPYC), summing to 27 min.", "r²SCAN single point, 19 runs: from 9 s (22 atoms, 54 k-points) to 8.1 min (132 atoms, 32 k-points, cell with vacuum) on 16 vCPUs, summing to 44 min.", "r²SCAN single point, 5 runs (22 atoms): from 23 s to 26 s (both of those: 36 k-points) on 4 vCPUs (AMD EPYC), summing to 2.0 min.", "r²SCAN single point with band energies (22 atoms, 3×3×3 k-mesh, bands at 1 k-point): 20 s on 4 vCPUs (AMD EPYC).", "HSE06 single point with band energies (22 atoms, 3×3×3 k-mesh, bands at 2 k-points): 38 s on 16 vCPUs (AMD EPYC).", "Together these used 19 vCPU-hours.", "These runs were for 7 cuts of its faces together."]}}